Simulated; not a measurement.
{"material": "Cmc2₁ MoP₂(010) on I-42d MgGeP₂(110)", "family": "metals on semiconductors and insulators", "design": {"substrate": "MgGeP2", "film": "MoP2", "fit": 1}, "method": "One abrupt interface between two stoichiometric slabs in vacuum, at 0 K, with the film strained to the substrate. Indices are on the axes of each space group's standard setting. Each crystal was relaxed beforehand in r²SCAN+rVV10 in VASP. The learned potential PET-MAD ranked its faces and endings, and with D3 chose the arrangement, and but for magnetic metals and some other magnets set the film's thinning and inner displacements and each slab's far face, which DFT holds as they are. r²SCAN+rVV10 in our DFT code (PAW, 480 eV, dipole correction) relaxed up to 6 Å on each side of the interface, and the same atoms of each slab alone, for up to three pairs of endings. The values are those of the pair with the highest work of separation less the cost of its two cuts, which is the potential's less what the bare slabs gain in DFT. Band edges are those of the unstrained bulk crystals in HSE06, plus any spin–orbit shift from r²SCAN in VASP, lined up by the atoms' potentials in each slab's middle, and followed to the interface along any field there.", "check_against_measurements": {"summary": "The barriers were compared with published measurements on 249 pairs, whatever face was measured and with a pair's two barriers related by its measured gap, and were 0.45 eV off for electrons and 0.53 for holes (root mean square), with the largest misses on wide gaps. Their differences between two substrates under one metal beat predicting none, though for electrons only narrowly without the gaps of over 5 eV, but those between two metals on one substrate didn't: they were 0.44 eV off against 0.38, though 70% of those measured at 0.2 eV or more had the right sign. The works were compared with those of 62 pairs, mostly from liquid drops on ceramics or glass and then raised by 28% (the median by which the solid metals' calculated surface energies exceed their liquids' measured surface tensions), and were 0.76 J/m² too high on average, most of all on nitrides, SiC and diamond, and their differences were worse than predicting none (1.04 against 0.54 J/m²). The dipole is unchecked. Where two metals' barriers were calculated to differ by 0.65 eV or more, the measured difference was typically a third of that, so a ranking of metals is the calculation's, and may not hold in real contacts. The 25 electron barriers that were calculated at 0.6 eV or less, with 1.5 eV or more for holes, were 0.5 eV too low on average. About a fifth of the library was added after this comparison: most of its magnets, ordered alloys and semimetals, every crystal of over 24 atoms, and those with Pr, Nd or a noble gas. Eleven electron barriers with those metals, seven of them Cr's, were then 0.77 eV off, or 0.43 without Cr on BN, which was 2.2 eV too low. Three more were stopped unfinished.", "properties": {"electron barrier": {"bar": "missed, with an error in a change of substrate of 0.63 eV, against a bar of 0.40 and 1.31 for predicting no change", "least_change_taken_as_resolved": "0.65 eV"}, "hole barrier": {"bar": "missed, with an error in a change of substrate of 0.80 eV, against a bar of 0.40 and 1.71 for predicting no change", "least_change_taken_as_resolved": "0.8 eV"}}, "failed": {"a barrier's change between two metals on one substrate": "an error of 0.44 eV, against a bar of 0.40 and 0.38 for predicting no change", "work of separation": "an error in a change of 1.04 J/m², against a bar of 0.45 and 0.54 for predicting no change"}}, "known_limit": "Against measurements of liquid metals on crystals with a gap, this method's works of separation did worse than predicting no change. They are those of ideal, clean faces, and can be many times the measured ones, above all on diamond, SiC and nitrides. Our DFT code often warns that a k-mesh, which is shifted off Γ, lacks the crystal's symmetry. For 107 bulk crystals with that warning, the HSE06 gaps were within 0.1 eV of VASP's. Its effect on the slabs is untested.", "warnings": ["Nothing tests how far the two crystals would react in time, or whether this interface could be grown. Other faces, endings or oxygen contents can give very different values."], "substrate": {"formula": "MgGeP2", "space_group": "I-42d", "lattice_lengths_A": [5.746, 5.746, 10.588], "face": "(110)", "cells_in_the_ending": 1, "outer_planes_before_relaxing": "MgGeP₂, MgGeP₂ at 2.2 Å", "on_the_relaxed_bare_face": "each element's outermost atom lies at a depth of 0.0 Å for P, 0.7 Å for Mg and 0.8 Å for Ge", "hse06_gap_eV": 2.09, "r2scan_rvv10_gap_without_spin_orbit_coupling_eV": 1.67, "spin_orbit_coupling_included": true, "bare_ionisation_energy_eV": 5.79, "bare_electron_affinity_eV": 3.71}, "film": {"formula": "MoP2", "space_group": "Cmc2_1", "lattice_lengths_A": [3.156, 11.183, 4.99], "face": "(010)", "cells_in_the_ending": 1, "outer_planes_before_relaxing": "P, MoP at 1.3 Å", "on_the_relaxed_bare_face": "each element's outermost atom lies at a depth of 0.0 Å for P and 1.2 Å for Mo", "note": "The lattice lengths are the unstrained crystal's, and the bare levels the strained film's.", "bare_work_function_eV": 4.92}, "fit": "8 cells of MoP₂(010) on 3 of MgGeP₂(110), with [20-1] along [1-10], in 129.1 Å² and 252 atoms; the film is strained by +2.2% and +0.2% in the plane and −0.4% along its normal", "values": {"electron_barrier_eV": 0.94, "hole_barrier_eV": 1.15, "work_of_separation_J_per_m2": 1.09, "shortest_distance_across_A": 2.13, "interface_dipole_eV": 0.28}, "standard_errors": {}, "definitions": {"electron_barrier_eV": "The substrate's conduction edge less the Fermi level.", "hole_barrier_eV": "The Fermi level less the substrate's valence edge.", "work_of_separation_J_per_m2": "The energy to part the interface into two relaxed slabs, with the film still strained.", "shortest_distance_across_A": "The shortest distance between an atom of the substrate and one of the film.", "interface_dipole_eV": "How far joining raises the film's levels against the substrate's, from where a common vacuum level puts them."}, "search": ["the learned potential PET-MAD, with D3's dispersion, relaxed 32 placings, and has a work of separation of 1.25 J/m² for this one", "MgGeP₂ ends, before relaxing and in one cell of its face, in MgGeP₂, MgGeP₂ at 2.2 Å", "MoP₂ ends, before relaxing and in one cell of its face, in P, MoP at 1.3 Å"], "other_endings": [], "bonding": "shortest distance across 2.13 Å (P–P, the film's atom first); contacts within 1.17 times their covalent radii and 0.7 Å of both atoms' shortest: P–P 2.3 per nm² at 2.13–2.20 Å, P–Ge 1.5 per nm² at 2.36–2.40 Å, P–Mg 2.3 per nm² at 2.47–2.89 Å, Mo–P 2.3 per nm² at 2.62–3.02 Å, Mo–Ge 0.8 per nm² at 2.67 Å, Mo–Mg 1.5 per nm² at 2.88–2.94 Å", "structure": {"cell_A": [[4.947, 6.446, 0.0], [-15.073, 6.446, 0.0], [0.0, 0.0, 48.0]], "symbols": "P Mg Ge P P Mg Ge P P Mg Ge P P Mg Ge P P Mg Ge P P Mg Ge P P Mg Ge P P Mg Ge P P Mg Ge P P Mg Ge P P Mg Ge P P Mg Ge P P Mg Ge P P Mg Ge P P Mg Ge P P Mg Ge P P Mg Ge P P Mg Ge P P Mg Ge P P Mg Ge P P Mg Ge P P Mg Ge P P Mg Ge P P Mg Ge P P Mg Ge P P Mg Ge P P Mg Ge P P Mo P P Mo P P Mo P P Mo P P Mo P P Mo P P Mo P P Mo P P Mo P P Mo P P Mo P P Mo P P Mo P P Mo P P Mo P P Mo P P Mo P P Mo P P Mo P P Mo P P Mo P P Mo P P Mo P P Mo P P Mo P P Mo P P Mo P P Mo P P Mo P P Mo P P Mo P P Mo P P Mo P P Mo P P Mo P P Mo P P Mo P P Mo P P Mo P P Mo P P Mo P P Mo P P Mo P P Mo P P Mo P P Mo P P Mo P P Mo P", "substrate_atoms": 108, "positions_from_the_learned_potential_A": [[-8.51, 3.84, 7.1], [-9.89, 12.67, 7.78], [-5.46, 9.53, 7.9], [-5.83, 7.29, 7.47], [-6.91, 10.55, 9.36], [-9.28, 9.67, 9.41], [-11.71, 6.43, 9.49], [-2.83, 7.17, 9.67], [-6.16, 7.14, 11.42], [-5.93, 9.67, 11.56], [-15.05, 6.44, 11.57], [-8.49, 4.12, 11.64], [-2.7, 7.35, 13.46], [-11.74, 6.45, 13.58], [-9.26, 9.67, 13.58], [-7.05, 10.38, 13.71], [-8.66, 3.93, 15.49], [-10.13, 12.89, 15.62], [-5.93, 9.67, 15.62], [-6.04, 7.35, 15.74], [-6.9, 10.57, 17.52], [-9.26, 9.67, 17.65], [-11.74, 6.45, 17.65], [-2.85, 7.15, 17.77], [-6.16, 7.13, 19.62], [-6.02, 9.71, 19.79], [-15.02, 6.47, 19.66], [-8.57, 4.11, 19.85], [-2.62, 7.21, 21.66], [-11.82, 6.57, 21.88], [-9.22, 9.81, 21.84], [-7.0, 10.51, 22.07], [-8.46, 3.84, 23.71], [-8.56, 6.34, 23.3], [-5.8, 9.69, 23.99], [-6.33, 7.45, 23.52], [-10.23, 10.29, 7.1], [-1.49, 6.23, 7.78], [-12.13, 9.53, 7.9], [-12.5, 7.29, 7.47], [1.49, 4.1, 9.36], [-0.88, 3.23, 9.41], [1.64, 6.43, 9.49], [-9.5, 7.17, 9.67], [-12.83, 7.14, 11.42], [2.47, 3.22, 11.56], [-1.7, 6.44, 11.57], [-10.22, 10.56, 11.64], [-9.37, 7.35, 13.46], [1.61, 6.45, 13.58], [-0.86, 3.22, 13.58], [1.35, 3.93, 13.71], [-10.39, 10.38, 15.49], [-1.73, 6.45, 15.62], [-12.6, 9.67, 15.62], [-12.71, 7.35, 15.74], [1.5, 4.13, 17.52], [-0.86, 3.22, 17.65], [1.61, 6.45, 17.65], [-9.52, 7.15, 17.77], [-12.82, 7.12, 19.58], [-12.48, 9.6, 19.57], [-1.73, 6.41, 19.67], [-10.17, 10.61, 19.86], [-9.56, 7.52, 21.43], [1.82, 6.39, 21.59], [-0.98, 3.12, 21.57], [1.13, 4.0, 21.42], [-10.82, 10.93, 23.37], [-14.6, 6.77, 23.96], [2.15, 3.38, 23.31], [-12.25, 7.81, 24.08], [-1.84, 3.84, 7.1], [-8.16, 6.23, 7.78], [-3.73, 3.09, 7.9], [0.84, 7.29, 7.47], [-5.18, 4.1, 9.36], [-2.6, 9.67, 9.41], [-5.04, 6.43, 9.49], [-1.1, 0.72, 9.67], [0.51, 7.14, 11.42], [-4.21, 3.22, 11.56], [-8.38, 6.44, 11.57], [-1.82, 4.12, 11.64], [-0.98, 0.9, 13.46], [-5.06, 6.45, 13.58], [-2.59, 9.67, 13.58], [-5.32, 3.93, 13.71], [-1.99, 3.93, 15.49], [-8.4, 6.45, 15.62], [-4.2, 3.22, 15.62], [0.64, 7.35, 15.74], [-5.18, 4.13, 17.52], [-2.59, 9.67, 17.65], [-5.06, 6.45, 17.65], [-1.12, 0.71, 17.77], [0.49, 7.13, 19.55], [-4.29, 3.17, 19.63], [-8.4, 6.46, 19.68], [-1.98, 4.1, 19.74], [-0.79, 0.85, 21.67], [-4.97, 6.3, 21.75], [-2.62, 9.55, 21.73], [-5.37, 3.78, 21.81], [-2.3, 3.7, 23.53], [-1.52, 6.26, 23.77], [-4.33, 2.45, 23.37], [1.09, 6.64, 23.95], [-4.09, 9.79, 40.9], [-2.19, 8.87, 39.58], [-9.49, 4.99, 39.53], [-3.9, 9.03, 37.87], [-7.78, 4.82, 37.64], [-9.71, 5.86, 36.44], [-7.51, 3.87, 35.34], [-3.75, 8.45, 34.15], [-7.95, 5.4, 33.88], [-5.48, 8.63, 32.35], [-9.35, 4.42, 32.07], [-8.15, 6.28, 30.89], [-4.13, 9.91, 29.78], [-2.19, 8.88, 28.6], [-9.5, 4.98, 28.31], [-3.91, 8.99, 26.72], [-6.0, 10.46, 26.55], [-9.79, 5.86, 25.39], [-13.45, 7.37, 40.9], [-11.55, 6.45, 39.58], [1.17, 2.57, 39.53], [-13.26, 6.61, 37.87], [-12.19, 8.85, 37.64], [0.94, 3.44, 36.44], [-11.92, 7.9, 35.34], [-13.11, 6.03, 34.15], [-12.37, 9.43, 33.88], [-9.9, 12.66, 32.35], [1.31, 2.0, 32.07], [2.51, 3.87, 30.89], [-13.5, 7.47, 29.79], [-11.56, 6.42, 28.61], [1.18, 2.59, 28.35], [-13.31, 6.54, 26.77], [-0.22, 1.6, 26.61], [0.99, 3.4, 25.38], [-7.21, 8.99, 40.9], [-5.31, 8.06, 39.58], [-7.66, 10.63, 39.53], [-7.02, 8.22, 37.87], [-5.95, 10.46, 37.64], [-7.89, 11.5, 36.44], [-5.68, 9.51, 35.34], [-6.87, 7.64, 34.15], [-6.13, 11.04, 33.88], [-8.6, 7.82, 32.35], [-7.52, 10.06, 32.07], [-11.27, 5.48, 30.89], [-7.24, 9.08, 29.8], [-5.3, 8.06, 28.6], [-7.65, 10.65, 28.39], [-7.02, 8.23, 26.78], [-9.06, 9.62, 26.74], [-8.01, 11.35, 25.35], [-2.79, 4.96, 40.9], [-0.89, 4.03, 39.58], [-3.25, 6.6, 39.53], [-2.6, 4.19, 37.87], [-1.53, 6.44, 37.64], [-3.47, 7.47, 36.44], [-1.26, 5.48, 35.34], [-2.46, 3.61, 34.15], [-1.71, 7.02, 33.88], [-4.19, 3.79, 32.35], [-3.11, 6.03, 32.07], [-1.91, 7.9, 30.89], [-2.81, 5.06, 29.81], [-0.86, 4.04, 28.59], [-3.23, 6.65, 28.43], [-2.57, 4.29, 26.78], [-4.62, 5.65, 26.74], [-3.48, 7.29, 25.35], [3.45, 6.57, 40.9], [-9.72, 12.09, 39.58], [-1.95, 1.77, 39.53], [3.64, 5.81, 37.87], [-0.24, 1.6, 37.64], [-2.18, 2.63, 36.44], [0.03, 0.64, 35.34], [3.78, 5.22, 34.15], [-0.42, 2.18, 33.88], [2.06, 5.4, 32.35], [-1.81, 1.2, 32.07], [-0.62, 3.06, 30.89], [3.4, 6.68, 29.77], [-9.75, 12.07, 28.6], [-1.95, 1.79, 28.32], [3.66, 5.84, 26.67], [1.56, 7.29, 26.47], [-2.03, 2.65, 25.44], [-10.33, 8.18, 40.9], [-8.43, 7.25, 39.58], [-10.79, 9.83, 39.53], [-10.14, 7.42, 37.87], [-9.07, 9.66, 37.64], [-11.01, 10.69, 36.44], [-8.8, 8.7, 35.34], [-9.99, 6.84, 34.15], [-9.25, 10.24, 33.88], [-11.72, 7.02, 32.35], [-10.64, 9.25, 32.07], [-9.45, 11.12, 30.89], [-10.38, 8.27, 29.8], [-8.42, 7.21, 28.61], [-10.83, 9.83, 28.38], [-10.15, 7.41, 26.81], [-12.21, 8.77, 26.56], [-10.86, 10.5, 25.49], [-5.91, 4.15, 40.9], [-4.01, 3.23, 39.58], [-6.37, 5.8, 39.53], [-5.72, 3.39, 37.87], [-4.65, 5.63, 37.64], [-6.59, 6.66, 36.44], [-4.38, 4.67, 35.34], [-5.58, 2.81, 34.15], [-4.83, 6.21, 33.88], [-2.36, 9.43, 32.35], [-6.23, 5.23, 32.07], [-5.03, 7.09, 30.89], [-5.95, 4.26, 29.8], [-3.98, 3.21, 28.6], [-6.42, 5.81, 28.37], [-5.77, 3.49, 26.82], [-7.83, 4.82, 26.52], [-6.43, 6.59, 25.47], [0.33, 5.76, 40.9], [2.23, 4.84, 39.58], [-0.13, 7.41, 39.53], [0.52, 5.0, 37.87], [1.59, 7.24, 37.64], [-0.35, 8.28, 36.44], [1.86, 6.28, 35.34], [0.66, 4.42, 34.15], [1.41, 7.82, 33.88], [-1.07, 4.6, 32.35], [0.01, 6.84, 32.07], [-3.74, 2.25, 30.89], [0.32, 5.88, 29.77], [2.24, 4.83, 28.55], [-0.08, 7.46, 28.35], [0.48, 5.06, 26.71], [-1.55, 6.5, 26.69], [-0.38, 8.37, 25.44]], "relaxed_positions_A": [[-8.51, 3.84, 7.1], [-9.89, 12.67, 7.78], [-5.46, 9.53, 7.9], [-5.83, 7.29, 7.47], [-6.91, 10.55, 9.36], [-9.28, 9.67, 9.41], [-11.71, 6.43, 9.49], [-2.83, 7.17, 9.67], [-6.16, 7.14, 11.42], [-5.93, 9.67, 11.56], [-15.05, 6.44, 11.57], [-8.49, 4.12, 11.64], [-2.7, 7.35, 13.46], [-11.74, 6.45, 13.58], [-9.26, 9.67, 13.58], [-7.05, 10.38, 13.71], [-8.66, 3.93, 15.49], [-10.13, 12.89, 15.62], [-5.93, 9.67, 15.62], [-6.04, 7.35, 15.74], [-6.9, 10.57, 17.52], [-9.26, 9.67, 17.65], [-11.74, 6.45, 17.65], [-2.85, 7.15, 17.77], [-6.14, 7.12, 19.63], [-6.02, 9.7, 19.79], [-15.03, 6.46, 19.65], [-8.56, 4.09, 19.85], [-2.58, 7.19, 21.69], [-11.85, 6.56, 21.88], [-9.21, 9.79, 21.84], [-6.98, 10.5, 22.06], [-8.43, 3.84, 23.73], [-8.56, 6.33, 23.31], [-5.79, 9.72, 24.0], [-6.34, 7.48, 23.52], [-10.23, 10.29, 7.1], [-1.49, 6.23, 7.78], [-12.13, 9.53, 7.9], [-12.5, 7.29, 7.47], [1.49, 4.1, 9.36], [-0.88, 3.23, 9.41], [1.64, 6.43, 9.49], [-9.5, 7.17, 9.67], [-12.83, 7.14, 11.42], [2.47, 3.22, 11.56], [-1.7, 6.44, 11.57], [-10.22, 10.56, 11.64], [-9.37, 7.35, 13.46], [1.61, 6.45, 13.58], [-0.86, 3.22, 13.58], [1.35, 3.93, 13.71], [-10.39, 10.38, 15.49], [-1.73, 6.45, 15.62], [-12.6, 9.67, 15.62], [-12.71, 7.35, 15.74], [1.5, 4.13, 17.52], [-0.86, 3.22, 17.65], [1.61, 6.45, 17.65], [-9.52, 7.15, 17.77], [-12.82, 7.12, 19.57], [-12.48, 9.6, 19.57], [-1.74, 6.41, 19.68], [-10.17, 10.6, 19.86], [-9.57, 7.51, 21.43], [1.79, 6.36, 21.58], [-0.99, 3.11, 21.56], [1.13, 3.96, 21.43], [-10.81, 10.93, 23.36], [-14.72, 6.87, 23.99], [2.18, 3.32, 23.31], [-12.27, 7.74, 24.1], [-1.84, 3.84, 7.1], [-8.16, 6.23, 7.78], [-3.73, 3.09, 7.9], [0.84, 7.29, 7.47], [-5.18, 4.1, 9.36], [-2.6, 9.67, 9.41], [-5.04, 6.43, 9.49], [-1.1, 0.72, 9.67], [0.51, 7.14, 11.42], [-4.21, 3.22, 11.56], [-8.38, 6.44, 11.57], [-1.82, 4.12, 11.64], [-0.98, 0.9, 13.46], [-5.06, 6.45, 13.58], [-2.59, 9.67, 13.58], [-5.32, 3.93, 13.71], [-1.99, 3.93, 15.49], [-8.4, 6.45, 15.62], [-4.2, 3.22, 15.62], [0.64, 7.35, 15.74], [-5.18, 4.13, 17.52], [-2.59, 9.67, 17.65], [-5.06, 6.45, 17.65], [-1.12, 0.71, 17.77], [0.48, 7.13, 19.55], [-4.3, 3.17, 19.63], [-8.39, 6.45, 19.69], [-1.98, 4.1, 19.73], [-0.82, 0.84, 21.64], [-4.95, 6.29, 21.78], [-2.6, 9.54, 21.74], [-5.35, 3.77, 21.82], [-2.28, 3.72, 23.54], [-1.4, 6.24, 23.83], [-4.32, 2.45, 23.4], [1.24, 6.65, 23.98], [-4.1, 9.82, 40.93], [-2.2, 8.89, 39.61], [-9.5, 5.02, 39.55], [-3.91, 9.06, 37.9], [-7.79, 4.85, 37.66], [-9.73, 5.88, 36.47], [-7.52, 3.89, 35.37], [-3.76, 8.47, 34.18], [-7.97, 5.43, 33.91], [-5.49, 8.65, 32.37], [-9.36, 4.45, 32.1], [-8.16, 6.31, 30.91], [-4.15, 9.93, 29.81], [-2.21, 8.9, 28.62], [-9.51, 4.99, 28.34], [-3.94, 8.98, 26.74], [-6.02, 10.47, 26.56], [-9.8, 5.89, 25.4], [-13.46, 7.4, 40.93], [-11.56, 6.48, 39.61], [1.15, 2.6, 39.55], [-13.27, 6.64, 37.9], [-12.2, 8.88, 37.66], [0.93, 3.47, 36.47], [-11.93, 7.92, 35.37], [-13.13, 6.06, 34.18], [-12.38, 9.46, 33.91], [-9.91, 12.68, 32.37], [1.3, 2.03, 32.1], [2.49, 3.89, 30.91], [-13.51, 7.5, 29.8], [-11.57, 6.43, 28.62], [1.17, 2.62, 28.36], [-13.32, 6.54, 26.75], [-0.22, 1.6, 26.63], [0.98, 3.43, 25.39], [-7.22, 9.01, 40.93], [-5.32, 8.09, 39.61], [-7.68, 10.66, 39.55], [-7.03, 8.25, 37.9], [-5.96, 10.49, 37.66], [-7.9, 11.52, 36.47], [-5.69, 9.53, 35.37], [-6.89, 7.67, 34.18], [-6.14, 11.07, 33.91], [-8.61, 7.85, 32.37], [-7.54, 10.09, 32.1], [-11.29, 5.5, 30.91], [-7.27, 9.1, 29.82], [-5.33, 8.07, 28.61], [-7.69, 10.67, 28.41], [-7.01, 8.23, 26.8], [-9.07, 9.63, 26.72], [-8.03, 11.38, 25.33], [-2.8, 4.98, 40.93], [-0.91, 4.06, 39.61], [-3.26, 6.63, 39.55], [-2.62, 4.22, 37.9], [-1.55, 6.46, 37.66], [-3.49, 7.5, 36.47], [-1.28, 5.51, 35.37], [-2.47, 3.64, 34.18], [-1.72, 7.04, 33.91], [-4.2, 3.82, 32.37], [-3.12, 6.06, 32.1], [-1.92, 7.92, 30.91], [-2.83, 5.08, 29.83], [-0.88, 4.06, 28.58], [-3.25, 6.67, 28.45], [-2.57, 4.27, 26.76], [-4.62, 5.67, 26.73], [-3.49, 7.33, 25.34], [3.44, 6.59, 40.93], [-9.74, 12.12, 39.61], [-1.97, 1.8, 39.55], [3.62, 5.83, 37.9], [-0.25, 1.63, 37.66], [-2.19, 2.66, 36.47], [0.02, 0.67, 35.37], [3.77, 5.25, 34.18], [-0.43, 2.21, 33.91], [2.04, 5.43, 32.37], [-1.83, 1.22, 32.1], [-0.63, 3.09, 30.91], [3.39, 6.69, 29.79], [-9.75, 12.08, 28.59], [-1.95, 1.8, 28.34], [3.67, 5.85, 26.69], [1.56, 7.29, 26.5], [-1.99, 2.64, 25.44], [-10.34, 8.21, 40.93], [-8.44, 7.28, 39.61], [-10.8, 9.85, 39.55], [-10.15, 7.44, 37.9], [-9.08, 9.69, 37.66], [-11.02, 10.72, 36.47], [-8.81, 8.73, 35.37], [-10.01, 6.86, 34.18], [-9.26, 10.26, 33.91], [-11.74, 7.04, 32.37], [-10.66, 9.28, 32.1], [-9.46, 11.14, 30.91], [-10.39, 8.29, 29.82], [-8.43, 7.23, 28.61], [-10.82, 9.83, 28.38], [-10.16, 7.4, 26.85], [-12.21, 8.78, 26.57], [-10.88, 10.52, 25.5], [-5.93, 4.18, 40.93], [-4.03, 3.25, 39.61], [-6.38, 5.82, 39.55], [-5.74, 3.42, 37.9], [-4.67, 5.66, 37.66], [-6.61, 6.69, 36.47], [-4.4, 4.7, 35.37], [-5.59, 2.83, 34.18], [-4.85, 6.24, 33.91], [-2.37, 9.46, 32.37], [-6.24, 5.25, 32.1], [-5.04, 7.12, 30.91], [-5.96, 4.28, 29.83], [-3.99, 3.24, 28.59], [-6.42, 5.81, 28.39], [-5.78, 3.49, 26.86], [-7.83, 4.82, 26.53], [-6.43, 6.61, 25.46], [0.32, 5.79, 40.93], [2.21, 4.86, 39.61], [-0.14, 7.44, 39.55], [0.5, 5.03, 37.9], [1.57, 7.27, 37.66], [-0.36, 8.3, 36.47], [1.84, 6.31, 35.37], [0.65, 4.45, 34.18], [1.4, 7.85, 33.91], [-1.08, 4.63, 32.37], [0.0, 6.86, 32.1], [-3.75, 2.28, 30.91], [0.3, 5.9, 29.79], [2.23, 4.86, 28.55], [-0.11, 7.47, 28.37], [0.47, 5.08, 26.71], [-1.58, 6.51, 26.7], [-0.38, 8.4, 25.47]], "largest_force_eV_per_A": 0.045}, "run_times": ["structure search with the learned potential PET-MAD and D3 (252 atoms): 431 s on 16 vCPUs (AMD EPYC).", "r²SCAN+rVV10 potentials and edges of a bulk crystal in our DFT code (8 atoms): 5 s on 16 vCPUs (AMD EPYC).", "HSE06 band edges of a bulk crystal in our DFT code (8 atoms): 10 s on 16 vCPUs (AMD EPYC).", "r²SCAN+rVV10 relaxation of a slab in our DFT code, 3 runs (108 to 252 atoms): 109 to 806 s each on 16 vCPUs (Intel Xeon).", "r²SCAN+rVV10 single point of a slab in our DFT code (252 atoms): 503 s on 60 vCPUs (AMD EPYC).", "r²SCAN+rVV10 single point of a slab in our DFT code, 2 runs (108 to 144 atoms): 61 to 236 s each on 16 vCPUs (AMD EPYC, Intel Xeon)."]}